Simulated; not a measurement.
{"reaction": "Ir(C2H4)(acac) + SiH2Cl2 → Ir(SiH2Cl)(C2H4)(acac)Cl", "what": "Oxidative addition in the gas: the metal inserts into the Si–Cl bond of SiH2Cl2.", "abbreviations": {"acac": "acetylacetonate, C5H7O2"}, "about": "One reaction of two uncharged molecules in the gas. The first is a precursor for atomic layer or chemical vapour deposition, a fragment of one or the product of its earlier exchanges, and the other a co-reactant, etchant, by-product or radical that it may meet. Such reactions run where doses overlap, and are only analogues of those on a surface. The reaction was listed by rule, so the same pair may react faster in another way, and its molecules may never have been made. Each is taken as a monomer, though some, such as BH3 and many of Al's, dimerise. Formulas show which atoms are joined, and no multiple bonds.", "method": {"program": "PySCF 2.15.1, in Gaussian basis sets with density fitting. Elements beyond Kr have scalar-relativistic core potentials, and lighter ones no relativity.", "search": "The learned potential OrbMol-v2 searched each molecule's shapes, conformers and spins. It sought the path from random guesses with the bonds half made, and by drawing the free molecules together, and followed each saddle down on both sides. Isomers of one complex are taken to interconvert freely.", "structures": "The lowest few forms of each molecule and the lowest path's saddles were relaxed in ωB97X-D3(BJ), in def2-TZVP with def2-SVP on C and H. So were that path's intermediates, and the reactants' complex and the deepest one where the potential binds them by over 34 kJ/mol, in one whole spin. That functional also gave the harmonic vibrations (by finite differences), the dipoles, the Mayer bond orders and the Hirshfeld charges, whose free atoms are spherical, spin-restricted Hartree–Fock ones.", "energies": "Single points on those structures in def2-TZVPD, with no counterpoise correction. ωB97M-V is the main method, and each molecule has the spin that is lowest in it. Open shells are unrestricted, and so is a singlet saddle, pair's complex or molecule with a partly filled d shell, where ωB97X-D3(BJ) finds that lower. Those states were tested for stability only in that functional, from which the others start. The d⁰ molecules of Cr, Ru and Os were tested too, unless a doubt says otherwise, but are taken as open shells only where all four functionals prefer that by 8 kJ/mol or more, since exact exchange favours it. Other singlet molecules are restricted and untested. r²SCAN has no exact exchange, and usually puts barriers too low. Spin–orbit coupling is left out, but for the levels of free O, OH and halogen atoms, which are from separate first-order PBE0 runs in our DFT code.", "thermal_terms": "Ideal gases at 1 bar, of rigid rotors with unscaled harmonic vibrations, each in one conformer. The entropy of modes under about 100 cm⁻¹ is damped by Grimme's formula. All the methods share these terms.", "rates": "Transition-state theory from the free reactants over each saddle, with Eckart's tunnelling. That is in series with their meeting, as hard spheres 5 Å across, and with the products' parting, by detailed balance with such a meeting (or for a single product, with its falling apart at kT/h). They're forward rates, in the limit of high pressure, with any complex in a steady state. An error of 10 kJ/mol changes one eightfold at 300 °C. The shared entropies' error can be tenfold too, and isn't in the spread."}, "known_errors": ["Against measurements on small molecules, ωB97M-V missed three of our five marks. Its reaction enthalpies are off by 7 kJ/mol on average (8%) in 27 cases with no transition metal, which passed, and by 20 (24%) in 14 with one, which missed. Its 16 rates of abstraction are off threefold on average, which passed. Its 12 other rates are off twentyfold, and their changes between like cases by 106%, which missed. The worst are its only two of transition metals: Ti(NMe2)4 with NH3 is ten million times too slow, for no known reason, and Fe(CO)4 with H2, which changes spin, 20,000 times too fast. Its 20 activation energies are off by 7 kJ/mol (42%), which missed. In that order CCSD(T), which lacks that Ti case, is off by 6%, 16%, elevenfold, eightfold and 21%. Four more cases have no calculated rate. Nearly all the rates are of silanes and germanes, and none is of Mo, W, Ru, Rh or Ir, nor of an exchange between centres, a silylation, an addition to an oxo or a transfer of O.", "In 47 random cases with a rate, most of them small, a separate search from other random starts gave one over ten times higher in 1 (2%), by 300,000 times, and over ten times lower in 2.", "DFT refines only the potential's lowest saddle for a stage, unless that fails. "], "molecules": {"Ir(C2H4)(acac)": {"spin": "singlet", "charges_e": ["Ir +0.18"], "dipole_D": 2.6, "symmetry_number": 1}, "SiH2Cl2": {"spin": "singlet", "reacting_bonds": ["Si–Cl 2.04 Å, order 1.18"], "charges_e": ["Si +0.35"], "dipole_D": 1.23, "symmetry_number": 2}, "Ir(SiH2Cl)(C2H4)(acac)Cl": {"spin": "singlet", "reacting_bonds": ["Ir–Si 2.28 Å, order 0.98", "Ir–Cl 2.32 Å, order 0.77"], "charges_e": ["Ir +0.22"], "dipole_D": 5.23, "symmetry_number": 1}}, "the_parted_bond_in_the_product": "Si–Cl 2.83 Å, order 0.21", "reaction_enthalpy_at_298_K_kJ_mol": {"ωB97M-V": -189.8, "PW6B95-D3(BJ)": -188.8, "PBE0-D3(BJ)": -195.9, "r²SCAN-D4": -200.6, "range": "11.8 kJ/mol, 6% of their mean size", "signs": "agree"}, "of_which_zero_point_kJ_mol": 7.2, "reaction_entropy_at_298_K_J_mol_K": -182.6, "ωB97M-V_reaction_free_energy_at_1_bar_kJ_mol": {"100 °C": -121.0, "200 °C": -102.0, "300 °C": -83.1, "400 °C": -64.3}, "paths": [{"whole_spin": "singlet", "tries": 88, "path": "The lowest found. A lower one may exist.", "stages": [{"no_barrier": "On the potential the free reactants can fall together into the product with no barrier. ωB97X-D3(BJ) single points at 20 places on that approach, from +4 to -221 kJ/mol over those molecules in their lowest spins, show none over 4 kJ/mol, though one between two of them wouldn't show, and that functional and basis tend to bind more than ωB97M-V does."}]}], "rates": {"no_saddle": "The methods enter only by the reaction's free energy, so their agreement says nothing of the rate's error.", "°C": [100, 200, 300, 400], "log10_rate_constant_cm3_per_molecule_and_s": {"hard spheres": [-9.6, -9.5, -9.5, -9.5]}, "ωB97M-V_log10_chance_per_collision": [0.0, 0.0, 0.0, 0.0], "ωB97M-V_limited_at_300_°C_by": "the reactants' meeting, so this is only a ceiling, and the need to line up can make the real rate far lower"}, "doubts": ["A single product has to lose its energy in collisions, so at a reactor's low pressure the rate can be far lower, or the product may fall apart in another way."], "run_times": ["search over shapes, conformers and spins, with the learned potential OrbMol-v2, 2 runs (5 to 21 atoms): 13 to 54 s each on 4 vCPUs (Intel Xeon).", "ωB97X-D3(BJ) relaxations and vibrations, and single points in four functionals, in PySCF (21 atoms): 8,063 s on 8 vCPUs (AMD EPYC).", "ωB97X-D3(BJ) relaxations and vibrations, and single points in four functionals, in PySCF (5 atoms): 66 s on 4 vCPUs (AMD EPYC).", "search over shapes, conformers and spins, with the learned potential OrbMol-v2 (26 atoms): 111 s on 16 vCPUs (AMD EPYC).", "ωB97X-D3(BJ) relaxations and vibrations, and single points in four functionals, in PySCF (26 atoms): 5,145 s on 16 vCPUs (AMD EPYC).", "search for a reaction's path, with the learned potential OrbMol-v2 (26 atoms): 764 s on 16 vCPUs (AMD EPYC).", "ωB97X-D3(BJ) single points along a path, in PySCF (26 atoms): 2,356 s on 16 vCPUs (Intel Xeon).", "ωB97X-D3(BJ) relaxation of a complex, its vibrations, and single points in four functionals, in PySCF (26 atoms): 5,777 s on 16 vCPUs (AMD EPYC)."]}